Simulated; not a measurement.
{"material": "Fd-3m HfMo₂(110) on Pbca HfO₂(010)", "family": "metals on semiconductors and insulators", "design": {"substrate": "HfO2 Pbca", "film": "HfMo2", "fit": 1}, "method": "One abrupt interface between two stoichiometric slabs in vacuum, at 0 K, with the film strained to the substrate. Indices are on the axes of each space group's standard setting. Each crystal was relaxed beforehand in r²SCAN+rVV10 in VASP. The learned potential PET-MAD ranked its faces and endings, and with D3 chose the arrangement, and but for magnetic metals and some other magnets set the film's thinning and inner displacements and each slab's far face, which DFT holds as they are. r²SCAN+rVV10 in our DFT code (PAW, 480 eV, dipole correction) relaxed up to 6 Å on each side of the interface, and the same atoms of each slab alone, for up to three pairs of endings. The values are those of the pair with the highest work of separation less the cost of its two cuts, which is the potential's less what the bare slabs gain in DFT. That pair's bare substrate is then looked up in a table, made once beforehand, of the slabs that this library's calculations relaxed for the same cut of that face. The lowest in the same cell and on the same k-mesh is taken, unless one on another mesh, or in a smaller cell that tiles this one, is clearly lower. Any with more paired anions is passed over. The table's slab is run as it stands, in this cell and on this k-mesh, and here it's 0.10 J/m² lower than the search's own. So the work of separation, the substrate's bare levels and the dipole are that slab's. The bare film is the search's own, and may not be its lowest. The field that carries the joined cell's band edges to the interface is still fitted with the search's own slab. Band edges are those of the unstrained bulk crystals in HSE06, plus any spin–orbit shift, lined up by the atoms' potentials in each slab's middle, and followed to the interface along any field there. The spin–orbit shifts of HfO₂ are from r²SCAN in VASP.", "check_against_measurements": {"summary": "The barriers were compared with published measurements on 249 pairs, whatever face was measured and with a pair's two barriers related by its measured gap, and were 0.45 eV off for electrons and 0.53 for holes (root mean square), with the largest misses on wide gaps. Their differences between two substrates under one metal beat predicting none, though for electrons only narrowly without the gaps of over 5 eV, but those between two metals on one substrate didn't: they were 0.44 eV off against 0.38, though 70% of those measured at 0.2 eV or more had the right sign. The works were compared with those of 62 pairs, mostly from liquid drops on ceramics or glass and then raised by 28% (the median by which the solid metals' calculated surface energies exceed their liquids' measured surface tensions), and were 0.76 J/m² too high on average, most of all on nitrides, SiC and diamond, and their differences were worse than predicting none (1.04 against 0.54 J/m²). The dipole is unchecked. Where two metals' barriers were calculated to differ by 0.65 eV or more, the measured difference was typically a third of that, so a ranking of metals is the calculation's, and may not hold in real contacts. The 25 electron barriers that were calculated at 0.6 eV or less, with 1.5 eV or more for holes, were 0.5 eV too low on average. About a fifth of the library was added after this comparison: most of its magnets, ordered alloys and semimetals, every crystal of over 24 atoms, and those with Pr, Nd or a noble gas. Eleven electron barriers with those metals, seven of them Cr's, were then 0.77 eV off, or 0.43 without Cr on BN, which was 2.2 eV too low. Three more were stopped unfinished.", "properties": {"electron barrier": {"bar": "missed, with an error in a change of substrate of 0.63 eV, against a bar of 0.40 and 1.31 for predicting no change", "least_change_taken_as_resolved": "0.65 eV"}, "hole barrier": {"bar": "missed, with an error in a change of substrate of 0.80 eV, against a bar of 0.40 and 1.71 for predicting no change", "least_change_taken_as_resolved": "0.8 eV"}}, "failed": {"a barrier's change between two metals on one substrate": "an error of 0.44 eV, against a bar of 0.40 and 0.38 for predicting no change", "work of separation": "an error in a change of 1.04 J/m², against a bar of 0.45 and 0.54 for predicting no change"}}, "known_limit": "Against measurements of liquid metals on crystals with a gap, this method's works of separation did worse than predicting no change. They are those of ideal, clean faces, and can be many times the measured ones, above all on diamond, SiC and nitrides.", "warnings": ["Nothing tests how far the two crystals would react in time, or whether this interface could be grown. Other faces, endings or oxygen contents can give very different values."], "caution": "Some of these results are doubtful; see the notes after them.", "substrate": {"formula": "HfO2", "space_group": "Pbca", "lattice_lengths_A": [5.037, 9.968, 5.214], "face": "(010)", "cells_in_the_ending": 1, "outer_planes_before_relaxing": "O₂, Hf₂ at 0.9 Å, O₂ at 1.8 Å, O₂ at 2.3 Å", "on_the_relaxed_bare_face": "each element's outermost atom lies at a depth of 0.0 Å for O and 1.1 Å for Hf", "hse06_gap_eV": 5.99, "r2scan_rvv10_gap_without_spin_orbit_coupling_eV": 4.88, "spin_orbit_coupling_included": true, "bare_ionisation_energy_eV": 9.16, "bare_electron_affinity_eV": 3.17}, "film": {"formula": "HfMo2", "space_group": "Fd-3m", "lattice_lengths_A": [7.535, 7.535, 7.535], "face": "(110)", "cells_in_the_ending": 1, "outer_planes_before_relaxing": "Hf₂Mo₂, Mo₂ at 1.3 Å, Hf₂Mo₂ at 2.7 Å", "on_the_relaxed_bare_face": "each element's outermost atom lies at a depth of 0.0 Å for Mo and 0.1 Å for Hf", "note": "The lattice lengths are the unstrained crystal's, and the bare levels the strained film's.", "bare_work_function_eV": 4.14}, "fit": "2 cells of HfMo₂(110) on 3 of HfO₂(010), with [1-10] along [001], in 78.8 Å² and 204 atoms; the film is strained by +0.3% and −2.1% in the plane and +0.8% along its normal", "values": {"electron_barrier_eV": 1.19, "hole_barrier_eV": 4.8, "work_of_separation_J_per_m2": 2.69, "shortest_distance_across_A": 2.08, "interface_dipole_eV": -0.22}, "standard_errors": {}, "definitions": {"electron_barrier_eV": "The substrate's conduction edge less the Fermi level.", "hole_barrier_eV": "The Fermi level less the substrate's valence edge.", "work_of_separation_J_per_m2": "The energy to part the interface into two relaxed slabs, with the film still strained.", "shortest_distance_across_A": "The shortest distance between an atom of the substrate and one of the film.", "interface_dipole_eV": "How far joining raises the film's levels against the substrate's, from where a common vacuum level puts them."}, "search": ["the learned potential PET-MAD, with D3's dispersion, relaxed 32 placings of 3 pairs of endings, and has a work of separation of 2.78 J/m² for this one, against its own bare slabs", "HfO₂ ends, before relaxing and in one cell of its face, in O₂, Hf₂ at 0.9 Å, O₂ at 1.8 Å, O₂ at 2.3 Å", "HfMo₂ ends, before relaxing and in one cell of its face, in Hf₂Mo₂, Mo₂ at 1.3 Å, Hf₂Mo₂ at 2.7 Å"], "other_endings": ["with HfMo₂ ending in Mo, Hf₂Mo₂ at 1.3 Å, Mo₂ at 2.7 Å (the cut goes through a plane of Mo₂, and leaves it partly filled, with Mo), the search's own cells rank 0.36 J/m² behind in the same DFT, and that pair was taken no further", "with HfMo₂ ending in Mo₂, Hf₂Mo₂ at 1.3 Å, Mo₂ at 2.7 Å, the search's own cells rank 0.78 J/m² behind in the same DFT, and that pair was taken no further"], "bonding": "shortest distance across 2.08 Å (Mo–O, the film's atom first); contacts within 1.17 times their covalent radii and 0.7 Å of both atoms' shortest: Mo–O 7.6 per nm² at 2.08–2.40 Å, Hf–O 7.6 per nm² at 2.10–2.31 Å, Mo–Hf 2.5 per nm² at 2.76 Å", "structure": {"cell_A": [[0.0, 5.214, 0.0], [-15.111, 0.0, 0.0], [0.0, 0.0, 46.08]], "symbols": "O O Hf Hf O O O O Hf Hf O O O O Hf Hf O O O O Hf Hf O O O O Hf Hf O O O O Hf Hf O O O O Hf Hf O O O O Hf Hf O O O O Hf Hf O O O O Hf Hf O O O O Hf Hf O O O O Hf Hf O O O O Hf Hf O O O O Hf Hf O O O O Hf Hf O O O O Hf Hf O O O O Hf Hf O O O O Hf Hf O O O O Hf Hf O O O O Hf Hf O O O O Hf Hf O O O O Hf Hf O O O O Hf Hf O O O O Hf Hf O O Mo Mo Hf Hf Mo Mo Mo Mo Hf Hf Mo Mo Mo Mo Hf Hf Mo Mo Mo Mo Hf Hf Mo Mo Mo Mo Hf Hf Mo Mo Mo Mo Hf Hf Mo Mo Mo Mo Hf Hf Mo Mo Mo Mo Hf Hf Mo Mo Mo Mo Hf Hf Mo Mo Mo Mo Hf Hf Mo Mo", "substrate_atoms": 144, "positions_from_the_learned_potential_A": [[-5.5, 4.41, 6.7], [-8.02, 3.42, 6.69], [-6.38, 2.94, 7.7], [-8.9, 4.88, 7.7], [-7.59, 1.2, 8.51], [-10.11, 1.41, 8.51], [-7.52, 3.92, 9.12], [-5.0, 3.9, 9.12], [-8.8, 2.38, 9.96], [-6.28, 0.23, 9.96], [-9.44, 0.66, 10.9], [-6.92, 1.95, 10.9], [-6.9, 4.57, 11.72], [-9.42, 3.25, 11.72], [-6.27, 2.79, 12.66], [-8.79, 5.03, 12.66], [-5.05, 1.24, 13.57], [-7.57, 1.36, 13.57], [-10.06, 3.97, 14.04], [-7.54, 3.85, 14.04], [-8.84, 2.42, 14.95], [-6.33, 0.18, 14.95], [-8.22, 0.64, 15.89], [-5.7, 1.96, 15.89], [-5.7, 4.57, 16.71], [-8.22, 3.25, 16.71], [-6.33, 2.79, 17.64], [-8.84, 5.03, 17.64], [-7.54, 1.24, 18.55], [-10.06, 1.36, 18.55], [-7.57, 3.97, 19.02], [-5.05, 3.85, 19.02], [-8.79, 2.42, 19.94], [-6.27, 0.18, 19.94], [-9.46, 0.69, 20.95], [-6.92, 1.94, 20.91], [-6.92, 4.56, 21.73], [-9.43, 3.28, 21.73], [-6.25, 2.78, 22.6], [-8.8, 5.05, 22.64], [-4.98, 1.25, 23.56], [-7.54, 1.34, 23.57], [-10.05, 4.03, 24.11], [-7.55, 3.84, 24.04], [-8.77, 2.45, 24.97], [-6.3, 0.14, 24.82], [-8.01, 0.79, 26.03], [-5.63, 1.75, 25.93], [-0.46, 4.41, 6.7], [-2.98, 3.42, 6.69], [-1.35, 2.94, 7.7], [-3.86, 4.88, 7.7], [-2.55, 1.2, 8.51], [-5.07, 1.41, 8.51], [-2.48, 3.92, 9.12], [-15.07, 3.9, 9.12], [-3.77, 2.38, 9.96], [-1.25, 0.23, 9.96], [-4.4, 0.66, 10.9], [-1.88, 1.95, 10.9], [-1.86, 4.57, 11.72], [-4.38, 3.25, 11.72], [-1.23, 2.79, 12.66], [-3.75, 5.03, 12.66], [-0.01, 1.24, 13.57], [-2.53, 1.36, 13.57], [-5.02, 3.97, 14.04], [-2.51, 3.85, 14.04], [-3.81, 2.42, 14.95], [-1.29, 0.18, 14.95], [-3.18, 0.64, 15.89], [-0.66, 1.96, 15.89], [-0.66, 4.57, 16.71], [-3.18, 3.25, 16.71], [-1.29, 2.79, 17.64], [-3.81, 5.03, 17.64], [-2.51, 1.24, 18.55], [-5.02, 1.36, 18.55], [-2.53, 3.97, 19.02], [-0.01, 3.85, 19.02], [-3.75, 2.42, 19.94], [-1.23, 0.18, 19.94], [-4.4, 0.66, 20.93], [-1.91, 1.92, 20.95], [-1.87, 4.55, 21.73], [-4.39, 3.26, 21.7], [-1.24, 2.78, 22.64], [-3.72, 5.01, 22.62], [-15.09, 1.27, 23.56], [-2.48, 1.29, 23.69], [-4.99, 3.93, 24.05], [-2.5, 3.8, 24.11], [-3.82, 2.36, 25.03], [-1.22, 0.16, 24.96], [-2.92, 0.67, 26.13], [-0.44, 1.8, 26.03], [-10.54, 4.41, 6.7], [-13.05, 3.42, 6.69], [-11.42, 2.94, 7.7], [-13.94, 4.88, 7.7], [-12.63, 1.2, 8.51], [-0.03, 1.41, 8.51], [-12.55, 3.92, 9.12], [-10.04, 3.9, 9.12], [-13.84, 2.38, 9.96], [-11.32, 0.23, 9.96], [-14.48, 0.66, 10.9], [-11.96, 1.95, 10.9], [-11.94, 4.57, 11.72], [-14.46, 3.25, 11.72], [-11.3, 2.79, 12.66], [-13.82, 5.03, 12.66], [-10.09, 1.24, 13.57], [-12.6, 1.36, 13.57], [-15.1, 3.97, 14.04], [-12.58, 3.85, 14.04], [-13.88, 2.42, 14.95], [-11.36, 0.18, 14.95], [-13.25, 0.64, 15.89], [-10.74, 1.96, 15.89], [-10.74, 4.57, 16.71], [-13.25, 3.25, 16.71], [-11.36, 2.79, 17.64], [-13.88, 5.03, 17.64], [-12.58, 1.24, 18.55], [-15.1, 1.36, 18.55], [-12.6, 3.97, 19.02], [-10.09, 3.85, 19.02], [-13.82, 2.42, 19.94], [-11.3, 0.18, 19.94], [-14.48, 0.66, 20.91], [-11.96, 1.95, 20.93], [-11.95, 4.55, 21.7], [-14.47, 3.26, 21.73], [-11.27, 2.81, 22.63], [-13.8, 5.04, 22.6], [-10.03, 1.32, 23.7], [-12.53, 1.35, 23.56], [-15.1, 3.99, 24.04], [-12.55, 3.89, 24.05], [-13.85, 2.46, 24.82], [-11.37, 0.25, 25.03], [-13.18, 0.86, 25.94], [-10.47, 1.93, 26.14], [-4.44, 1.29, 39.39], [-0.77, 3.9, 39.39], [-1.68, 1.3, 38.2], [-3.55, 3.91, 38.2], [-6.39, 5.21, 38.28], [-6.39, 2.6, 38.28], [-0.74, 3.9, 36.91], [-4.48, 1.3, 36.91], [-5.45, 3.91, 35.59], [-7.33, 1.3, 35.59], [-2.61, 2.6, 35.57], [-2.61, 5.21, 35.56], [-4.5, 1.3, 34.26], [-0.73, 3.9, 34.25], [-1.67, 1.3, 32.91], [-3.56, 3.9, 32.91], [-6.39, 5.21, 32.91], [-6.39, 2.6, 32.91], [-0.71, 3.94, 31.56], [-4.5, 1.35, 31.6], [-5.45, 4.02, 30.26], [-7.32, 1.27, 30.22], [-2.58, 2.8, 30.28], [-2.6, 0.17, 30.26], [-4.52, 1.63, 28.99], [-0.66, 4.17, 28.81], [-1.72, 1.78, 27.7], [-3.52, 4.43, 27.67], [-6.37, 0.3, 27.58], [-6.05, 3.1, 27.49], [-12.0, 1.29, 39.39], [-8.33, 3.9, 39.39], [-9.23, 1.3, 38.2], [-11.1, 3.91, 38.2], [-13.95, 5.21, 38.28], [-13.95, 2.6, 38.28], [-8.3, 3.9, 36.91], [-12.04, 1.3, 36.91], [-13.0, 3.91, 35.59], [-14.89, 1.3, 35.59], [-10.17, 2.6, 35.57], [-10.17, 5.21, 35.56], [-12.06, 1.3, 34.26], [-8.28, 3.9, 34.25], [-9.22, 1.3, 32.91], [-11.12, 3.9, 32.91], [-13.95, 5.21, 32.91], [-13.95, 2.6, 32.91], [-8.27, 3.86, 31.56], [-12.06, 1.24, 31.6], [-13.01, 3.79, 30.26], [-14.88, 1.32, 30.22], [-10.16, 2.42, 30.26], [-10.14, 5.01, 30.28], [-12.08, 0.97, 28.99], [-8.21, 3.63, 28.8], [-9.28, 0.81, 27.7], [-11.09, 3.37, 27.66], [-13.61, 4.72, 27.5], [-13.93, 2.32, 27.59]], "relaxed_positions_A": [[-5.5, 4.41, 6.7], [-8.02, 3.42, 6.69], [-6.38, 2.94, 7.7], [-8.9, 4.88, 7.7], [-7.59, 1.2, 8.51], [-10.11, 1.41, 8.51], [-7.52, 3.92, 9.12], [-5.0, 3.9, 9.12], [-8.8, 2.38, 9.96], [-6.28, 0.23, 9.96], [-9.44, 0.66, 10.9], [-6.92, 1.95, 10.9], [-6.9, 4.57, 11.72], [-9.42, 3.25, 11.72], [-6.27, 2.79, 12.66], [-8.79, 5.03, 12.66], [-5.05, 1.24, 13.57], [-7.57, 1.36, 13.57], [-10.06, 3.97, 14.04], [-7.54, 3.85, 14.04], [-8.84, 2.42, 14.95], [-6.33, 0.18, 14.95], [-8.22, 0.64, 15.89], [-5.7, 1.96, 15.89], [-5.7, 4.57, 16.71], [-8.22, 3.25, 16.71], [-6.33, 2.79, 17.64], [-8.84, 5.03, 17.64], [-7.54, 1.24, 18.55], [-10.06, 1.36, 18.55], [-7.57, 3.97, 19.02], [-5.05, 3.85, 19.02], [-8.79, 2.42, 19.94], [-6.27, 0.18, 19.94], [-9.43, 0.67, 20.9], [-6.89, 1.97, 20.86], [-6.9, 4.57, 21.7], [-9.41, 3.27, 21.69], [-6.25, 2.78, 22.61], [-8.81, 5.05, 22.64], [-4.99, 1.24, 23.51], [-7.55, 1.36, 23.51], [-10.08, 4.01, 24.05], [-7.56, 3.85, 24.02], [-8.8, 2.46, 24.96], [-6.31, 0.15, 24.79], [-8.01, 0.83, 25.96], [-5.68, 1.83, 25.83], [-0.46, 4.41, 6.7], [-2.98, 3.42, 6.69], [-1.35, 2.94, 7.7], [-3.86, 4.88, 7.7], [-2.55, 1.2, 8.51], [-5.07, 1.41, 8.51], [-2.48, 3.92, 9.12], [-15.07, 3.9, 9.12], [-3.77, 2.38, 9.96], [-1.25, 0.23, 9.96], [-4.4, 0.66, 10.9], [-1.88, 1.95, 10.9], [-1.86, 4.57, 11.72], [-4.38, 3.25, 11.72], [-1.23, 2.79, 12.66], [-3.75, 5.03, 12.66], [-0.01, 1.24, 13.57], [-2.53, 1.36, 13.57], [-5.02, 3.97, 14.04], [-2.51, 3.85, 14.04], [-3.81, 2.42, 14.95], [-1.29, 0.18, 14.95], [-3.18, 0.64, 15.89], [-0.66, 1.96, 15.89], [-0.66, 4.57, 16.71], [-3.18, 3.25, 16.71], [-1.29, 2.79, 17.64], [-3.81, 5.03, 17.64], [-2.51, 1.24, 18.55], [-5.02, 1.36, 18.55], [-2.53, 3.97, 19.02], [-0.01, 3.85, 19.02], [-3.75, 2.42, 19.94], [-1.23, 0.18, 19.94], [-4.37, 0.64, 20.87], [-1.87, 1.94, 20.9], [-1.85, 4.55, 21.69], [-4.38, 3.26, 21.67], [-1.26, 2.77, 22.65], [-3.72, 5.01, 22.63], [-15.11, 1.24, 23.51], [-2.48, 1.3, 23.64], [-5.01, 3.94, 24.0], [-2.52, 3.81, 24.05], [-3.82, 2.39, 25.05], [-1.25, 0.14, 24.96], [-2.97, 0.67, 26.05], [-0.45, 1.77, 25.96], [-10.54, 4.41, 6.7], [-13.05, 3.42, 6.69], [-11.42, 2.94, 7.7], [-13.94, 4.88, 7.7], [-12.63, 1.2, 8.51], [-0.03, 1.41, 8.51], [-12.55, 3.92, 9.12], [-10.04, 3.9, 9.12], [-13.84, 2.38, 9.96], [-11.32, 0.23, 9.96], [-14.48, 0.66, 10.9], [-11.96, 1.95, 10.9], [-11.94, 4.57, 11.72], [-14.46, 3.25, 11.72], [-11.3, 2.79, 12.66], [-13.82, 5.03, 12.66], [-10.09, 1.24, 13.57], [-12.6, 1.36, 13.57], [-15.1, 3.97, 14.04], [-12.58, 3.85, 14.04], [-13.88, 2.42, 14.95], [-11.36, 0.18, 14.95], [-13.25, 0.64, 15.89], [-10.74, 1.96, 15.89], [-10.74, 4.57, 16.71], [-13.25, 3.25, 16.71], [-11.36, 2.79, 17.64], [-13.88, 5.03, 17.64], [-12.58, 1.24, 18.55], [-15.1, 1.36, 18.55], [-12.6, 3.97, 19.02], [-10.09, 3.85, 19.02], [-13.82, 2.42, 19.94], [-11.3, 0.18, 19.94], [-14.44, 0.64, 20.86], [-11.93, 1.97, 20.87], [-11.93, 4.56, 21.67], [-14.46, 3.25, 21.7], [-11.28, 2.81, 22.63], [-13.8, 5.04, 22.61], [-10.04, 1.31, 23.64], [-12.55, 1.36, 23.51], [-15.12, 3.97, 24.02], [-12.57, 3.89, 24.0], [-13.87, 2.45, 24.79], [-11.38, 0.22, 25.05], [-13.23, 0.78, 25.83], [-10.53, 1.94, 26.05], [-4.43, 1.3, 39.37], [-0.76, 3.91, 39.37], [-1.66, 1.31, 38.18], [-3.53, 3.91, 38.18], [-6.38, 5.21, 38.26], [-6.38, 2.6, 38.26], [-0.73, 3.91, 36.89], [-4.47, 1.3, 36.89], [-5.43, 3.91, 35.57], [-7.32, 1.31, 35.57], [-2.6, 2.61, 35.55], [-2.6, 5.21, 35.54], [-4.49, 1.3, 34.24], [-0.71, 3.91, 34.23], [-1.66, 1.3, 32.89], [-3.55, 3.91, 32.89], [-6.38, 5.21, 32.89], [-6.38, 2.61, 32.89], [-0.7, 3.94, 31.53], [-4.5, 1.36, 31.57], [-5.43, 4.03, 30.21], [-7.33, 1.3, 30.19], [-2.58, 2.81, 30.21], [-2.59, 0.19, 30.21], [-4.5, 1.62, 28.93], [-0.65, 4.19, 28.73], [-1.71, 1.76, 27.65], [-3.53, 4.43, 27.6], [-6.39, 0.31, 27.54], [-6.04, 3.12, 27.43], [-11.99, 1.3, 39.37], [-8.32, 3.91, 39.37], [-9.22, 1.31, 38.18], [-11.09, 3.91, 38.18], [-13.93, 5.21, 38.26], [-13.93, 2.6, 38.26], [-8.29, 3.91, 36.89], [-12.02, 1.3, 36.89], [-12.99, 3.91, 35.57], [-14.88, 1.31, 35.57], [-10.16, 2.61, 35.55], [-10.15, 5.21, 35.54], [-12.05, 1.3, 34.24], [-8.27, 3.91, 34.23], [-9.21, 1.3, 32.89], [-11.1, 3.91, 32.89], [-13.94, 5.21, 32.89], [-13.93, 2.61, 32.89], [-8.26, 3.88, 31.53], [-12.05, 1.24, 31.57], [-12.98, 3.79, 30.21], [-14.88, 1.31, 30.19], [-10.14, 2.42, 30.21], [-10.13, 5.01, 30.21], [-12.06, 0.99, 28.93], [-8.2, 3.63, 28.73], [-9.27, 0.85, 27.65], [-11.09, 3.39, 27.6], [-13.59, 4.7, 27.43], [-13.94, 2.29, 27.54]], "largest_force_eV_per_A": 0.03}, "notes_on_the_results": {"warnings": ["Alone, the slab of HfO₂ has rearranged, moving an atom of O by 2.1 Å. Its bare levels are that slab's, and the work is measured against it.", "The method joins the film to the table's slab again only where under 0.5 J/m² of work is left, so this joined cell is the search's own, and may not be the lowest. A lower one would have a higher work, and could have another line-up and dipole.", "The comparison with measurements had each search's own bare slabs and joined cell, so it doesn't test a work that is found this way."]}, "run_times": ["structure search with the learned potential PET-MAD and D3 (204 atoms): 411 s on 16 vCPUs (AMD EPYC).", "r²SCAN+rVV10 potentials and edges of a bulk crystal in our DFT code (24 atoms): 12 s on 16 vCPUs (Intel Xeon).", "HSE06 band edges of a bulk crystal in our DFT code (24 atoms): 25 s on 60 vCPUs (AMD EPYC).", "r²SCAN+rVV10 relaxation of a slab in our DFT code, 8 runs (60 to 204 atoms): 155 to 4,093 s each on 16 vCPUs (AMD EPYC, Intel Xeon).", "r²SCAN+rVV10 single point of a slab in our DFT code, 7 runs (60 to 204 atoms): 35 to 818 s each on 16 vCPUs (AMD EPYC, Intel Xeon).", "r²SCAN+rVV10 single point of the table's slab in our DFT code (144 atoms): 178 s on 16 vCPUs (AMD EPYC).", "HSE06 band edges of HfO₂, at listed points and over the zone, in our DFT code (24 atoms): 34 s on 16 vCPUs (AMD EPYC)."]}